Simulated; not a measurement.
{"series": "Diffusion of In in place of Al, with one Al vacancy, along grain boundaries of CuAl2 (θ phase)", "what_changes": "the boundary", "about": "These values are gathered from the members' own records, and the series may have further members that aren't given here. A pair of members is compared in the methods that have both. The methods disagree on it if two put it in opposite orders, each by more than any stated margin, and it's otherwise too close to tell if one is within that margin. Signs are counted likewise. A percentage is null where the mean size is within the margin. Agreement between methods doesn't show that they're right.", "quantities": [{"quantity": "migration barrier in the easiest direction, in eV", "methods_and_checks": ["r²SCAN forms and saddles in the DFT code, from a learned potential's search, with the other methods as single points on those structures, scaled to their own lattices. They're at 0 K, with one defect in a small periodic cell. Each migration barrier counts from the lowest state in its own cell, so a boundary that binds the mover can have a higher one than the crystal and still carry more. A migration barrier leaves out the cost of forming the defect. Antisites weren't sought beside a guest, while one of the host's own defects stands for any small group that was found with that atom less or more. Too few measurements could be compared to pass or fail our migration barriers in conducting compounds. The mean error of r²SCAN was 1.56 eV for 3 loosely measured activation energies of guests in films of TiN (205% of their size, with all of ours too high). Such measurements disagree widely, and a film may have open gaps between its grains."], "members": [{"member": "(112)[1-10] symmetric tilt boundary", "note": "At the boundary a lone Al vacancy's lowest form has antisites in r²SCAN. Those weren't sought systematically beside the guest, so the pair may be only metastable, and its values don't compare with that vacancy's.", "r²SCAN": 1.36, "PBEsol": 1.34, "RPBE": 1.26}, {"member": "Σ5 (310)[001] symmetric tilt boundary", "r²SCAN": 1.26, "PBEsol": 1.23, "RPBE": 1.13}, {"member": "(211) twin boundary", "note": "At the boundary a lone Al vacancy's lowest form has antisites in r²SCAN. Those weren't sought systematically beside the guest, so the pair may be only metastable, and its values don't compare with that vacancy's.", "r²SCAN": 1.04, "PBEsol": 1.12, "RPBE": 0.94}], "agreement": {"margin": 0.05, "all methods": {"on_each_member's_sign": {"agree": 3, "disagree": 0}, "on_each_pair's_order": {"agree": 3, "disagree": 0}}, "PBEsol against r²SCAN": {"on_each_member's_sign": {"agree": 3, "disagree": 0}, "on_each_pair's_order": {"agree": 3, "disagree": 0}, "mean_difference": 0.01, "mean_absolute_difference_as_percent_of_the_mean_size": 3.6, "mean_absolute_difference_in_changes_between_members_as_percent_of_their_mean_size": 34.4}, "RPBE against r²SCAN": {"on_each_member's_sign": {"agree": 3, "disagree": 0}, "on_each_pair's_order": {"agree": 3, "disagree": 0}, "mean_difference": -0.11, "mean_absolute_difference_as_percent_of_the_mean_size": 9.0, "mean_absolute_difference_in_changes_between_members_as_percent_of_their_mean_size": 9.4}}}, {"quantity": "segregation energy of the lowest state, in eV (negative where it's bound)", "methods_and_checks": ["r²SCAN forms and saddles in the DFT code, from a learned potential's search, with the other methods as single points on those structures, scaled to their own lattices. They're at 0 K, with one defect in a small periodic cell. Each migration barrier counts from the lowest state in its own cell, so a boundary that binds the mover can have a higher one than the crystal and still carry more. A migration barrier leaves out the cost of forming the defect. Antisites weren't sought beside a guest, while one of the host's own defects stands for any small group that was found with that atom less or more. Too few measurements could be compared to pass or fail our migration barriers in conducting compounds. The mean error of r²SCAN was 1.56 eV for 3 loosely measured activation energies of guests in films of TiN (205% of their size, with all of ours too high). Such measurements disagree widely, and a film may have open gaps between its grains. "], "members": [{"member": "(112)[1-10] symmetric tilt boundary", "note": "At the boundary a lone Al vacancy's lowest form has antisites in r²SCAN. Those weren't sought systematically beside the guest, so the pair may be only metastable, and its values don't compare with that vacancy's.", "r²SCAN": -1.05, "PBEsol": -1.1, "RPBE": -0.99}, {"member": "Σ5 (310)[001] symmetric tilt boundary", "r²SCAN": -0.99, "PBEsol": -1.02, "RPBE": -0.9}, {"member": "(211) twin boundary", "note": "At the boundary a lone Al vacancy's lowest form has antisites in r²SCAN. Those weren't sought systematically beside the guest, so the pair may be only metastable, and its values don't compare with that vacancy's.", "r²SCAN": -0.63, "PBEsol": -0.64, "RPBE": -0.58}], "agreement": {"margin": 0.05, "all methods": {"on_each_member's_sign": {"agree": 3, "disagree": 0}, "on_each_pair's_order": {"agree": 3, "disagree": 0}}, "PBEsol against r²SCAN": {"on_each_member's_sign": {"agree": 3, "disagree": 0}, "on_each_pair's_order": {"agree": 3, "disagree": 0}, "mean_difference": -0.03, "mean_absolute_difference_as_percent_of_the_mean_size": 3.4, "mean_absolute_difference_in_changes_between_members_as_percent_of_their_mean_size": 9.5}, "RPBE against r²SCAN": {"on_each_member's_sign": {"agree": 3, "disagree": 0}, "on_each_pair's_order": {"agree": 3, "disagree": 0}, "mean_difference": 0.0667, "mean_absolute_difference_as_percent_of_the_mean_size": 7.5, "mean_absolute_difference_in_changes_between_members_as_percent_of_their_mean_size": 9.5}}}, {"quantity": "migration barrier in the easiest direction less the perfect crystal's, in eV", "methods_and_checks": ["r²SCAN forms and saddles in the DFT code, from a learned potential's search, with the other methods as single points on those structures, scaled to their own lattices. They're at 0 K, with one defect in a small periodic cell. Each migration barrier counts from the lowest state in its own cell, so a boundary that binds the mover can have a higher one than the crystal and still carry more. A migration barrier leaves out the cost of forming the defect. Antisites weren't sought beside a guest, while one of the host's own defects stands for any small group that was found with that atom less or more. Too few measurements could be compared to pass or fail our migration barriers in conducting compounds. The mean error of r²SCAN was 1.56 eV for 3 loosely measured activation energies of guests in films of TiN (205% of their size, with all of ours too high). Such measurements disagree widely, and a film may have open gaps between its grains."], "members": [{"member": "(112)[1-10] symmetric tilt boundary", "note": "At the boundary a lone Al vacancy's lowest form has antisites in r²SCAN. Those weren't sought systematically beside the guest, so the pair may be only metastable, and its values don't compare with that vacancy's.", "r²SCAN": 0.48, "PBEsol": 0.45, "RPBE": 0.42}, {"member": "Σ5 (310)[001] symmetric tilt boundary", "r²SCAN": 0.38, "PBEsol": 0.34, "RPBE": 0.29}, {"member": "(211) twin boundary", "note": "At the boundary a lone Al vacancy's lowest form has antisites in r²SCAN. Those weren't sought systematically beside the guest, so the pair may be only metastable, and its values don't compare with that vacancy's.", "r²SCAN": 0.16, "PBEsol": 0.23, "RPBE": 0.1}], "agreement": {"margin": 0.05, "all methods": {"on_each_member's_sign": {"agree": 3, "disagree": 0}, "on_each_pair's_order": {"agree": 3, "disagree": 0}}, "PBEsol against r²SCAN": {"on_each_member's_sign": {"agree": 3, "disagree": 0}, "on_each_pair's_order": {"agree": 3, "disagree": 0}, "mean_difference": 0.0, "mean_absolute_difference_as_percent_of_the_mean_size": 13.7, "mean_absolute_difference_in_changes_between_members_as_percent_of_their_mean_size": 34.4}, "RPBE against r²SCAN": {"on_each_member's_sign": {"agree": 3, "disagree": 0}, "on_each_pair's_order": {"agree": 3, "disagree": 0}, "mean_difference": -0.07, "mean_absolute_difference_as_percent_of_the_mean_size": 20.6, "mean_absolute_difference_in_changes_between_members_as_percent_of_their_mean_size": 9.4}}}, {"quantity": "activation energy of that mover's dilute flux in the easiest direction less the perfect crystal's, in eV (with the segregation energy counted)", "methods_and_checks": ["r²SCAN forms and saddles in the DFT code, from a learned potential's search, with the other methods as single points on those structures, scaled to their own lattices. They're at 0 K, with one defect in a small periodic cell. Each migration barrier counts from the lowest state in its own cell, so a boundary that binds the mover can have a higher one than the crystal and still carry more. A migration barrier leaves out the cost of forming the defect. Antisites weren't sought beside a guest, while one of the host's own defects stands for any small group that was found with that atom less or more. Too few measurements could be compared to pass or fail our migration barriers in conducting compounds. The mean error of r²SCAN was 1.56 eV for 3 loosely measured activation energies of guests in films of TiN (205% of their size, with all of ours too high). Such measurements disagree widely, and a film may have open gaps between its grains. "], "members": [{"member": "(112)[1-10] symmetric tilt boundary", "note": "At the boundary a lone Al vacancy's lowest form has antisites in r²SCAN. Those weren't sought systematically beside the guest, so the pair may be only metastable, and its values don't compare with that vacancy's.", "r²SCAN": -0.57, "PBEsol": -0.65, "RPBE": -0.57}, {"member": "Σ5 (310)[001] symmetric tilt boundary", "r²SCAN": -0.61, "PBEsol": -0.68, "RPBE": -0.61}, {"member": "(211) twin boundary", "note": "At the boundary a lone Al vacancy's lowest form has antisites in r²SCAN. Those weren't sought systematically beside the guest, so the pair may be only metastable, and its values don't compare with that vacancy's.", "r²SCAN": -0.47, "PBEsol": -0.41, "RPBE": -0.48}], "agreement": {"margin": 0.05, "all methods": {"on_each_member's_sign": {"agree": 3, "disagree": 0}, "on_each_pair's_order": {"agree": 2, "disagree": 0, "too_close_to_tell": 1}}, "PBEsol against r²SCAN": {"on_each_member's_sign": {"agree": 3, "disagree": 0}, "on_each_pair's_order": {"agree": 2, "disagree": 0, "too_close_to_tell": 1}, "mean_difference": -0.03, "mean_absolute_difference_as_percent_of_the_mean_size": 12.7, "mean_absolute_difference_in_changes_between_members_as_percent_of_their_mean_size": 100.0}, "RPBE against r²SCAN": {"on_each_member's_sign": {"agree": 3, "disagree": 0}, "on_each_pair's_order": {"agree": 2, "disagree": 0, "too_close_to_tell": 1}, "mean_difference": -0.00333, "mean_absolute_difference_as_percent_of_the_mean_size": 0.6, "mean_absolute_difference_in_changes_between_members_as_percent_of_their_mean_size": 7.1}}}]}